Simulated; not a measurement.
{"film": "amorphous In–Ga oxide (In:Ga = 3:1)", "defect": "one added O", "series": "Added O atoms in amorphous In–Ga oxide (In:Ga = 3:1), from site to site", "method": "Plane-wave PAW DFT in our DFT code, at the one k-point (¼, ¼, ¼) and at the film's own fixed lattice. r²SCAN found the structures, with the middle of a smooth cutoff at 330 eV in the searches and then at 540 eV. HSE06, DD-PBE0 and HISS are single points at those structures, at 510 eV. DD-PBE0 has 1/ε∞ = 0.255 of exact exchange, by the film's calculated ε∞, and HISS is a double range-separated hybrid. An even number of electrons was relaxed without spin, and then tested for a lower magnetic state in r²SCAN, but in the hybrids only at a peroxide's saddles with a narrow gap. \"HSE06, relaxed\" is no single point, but has each structure converged again in HSE06. At each charge DFT relaxed starting structures about the site. Where a first round of those gave a form of the wanted sort, with an even number of electrons, a learned potential proposed more. The lowest form of that sort was taken, which needn't be the lowest in the cell. Where hops were searched, it then settled, step by step, into any lower minimum that it reaches with its charge kept, either over less than 0.2 eV or, if that minimum is no hop away, by a way no higher than its lowest hop. The film wasn't annealed about it. At −2 the added O is an oxide ion like the rest, and is taken to be the one that is left over when all O are matched to the perfect film's sites by the least movement. At 0 two O are bonded, as a peroxide. The first starts lay within about 3.5 Å of the chosen O, and were followed wherever they relaxed to. The charge −1, which has one hole within 4.2 Å of the added O, was searched from their forms. A single hole counts as trapped if two atoms have at least 0.45 of its spin in r²SCAN, by Hirshfeld's moments. r²SCAN tends to spread a hole, and to distort the film too little about it. It may find none where a hybrid would, and the hybrids' single points may bind one too weakly. That, or a missed form, would make the correlation energy U too low. So a hole was also relaxed in HSE06 directly, with the metals pushed back from one O near the defect, and the spin set there. It began from r²SCAN's lowest minimum, or from the form with no hole, and r²SCAN's starts may include its result. In \"HSE06, relaxed\", levels and comparisons between sites take the lower of the two forms, unless that hole went over 4.2 Å away. Where it's over 0.1 eV the lower, those comparisons leave out the other methods' values that involve this charge, as a film's means always do. They leave out those values in every method where HSE06's hole didn't stay at the defect, and r²SCAN's lies over 0.2 eV above one that spread or went elsewhere. A hop moves the defect by over 1.5 Å, or changes which anions are bonded to each other. It keeps its charge all the way, and in r²SCAN has a barrier back of at least 0.15 eV. Ways on which the charge leaves for a band weren't aimed at, and don't count. An oxide ion often moves by pushing on the next, so any O within 3 Å of it may make that move. But where the spare's own place moves no more than 1.5 Å, it's called a rearrangement, and isn't ranked among the ion's hops. A peroxide's paths were searched without spin, so a lower one on which its two holes part would be missed. A hop's barrier is r²SCAN's highest saddle over the start, with no zero-point energy or correction for images. Where it has several, those within 0.1 eV of that one were tested too, and some lower ones, as where its prefactor is large. So was every saddle at which a peroxide's bond is over 1.6 Å long, or shared with a third O, as the hybrids raise those. Its rate adds the waiting time over any of them that lengthens the wait by a quarter or more in some method. An untested one may still be the slowest. A rate is along that one way, and counts no time in any minimum but the start. A hop's end may fall further. A single hop may be undone, so these aren't the activation energies of diffusion. Climbing-image nudged elastic bands (NEBs) ran towards the likeliest neighbouring minima. A saddle was sought at each hump, and any that converged was relaxed down both sides, until saddles, or NEBs with no hump, joined the two ends, or a few rounds had run. The lowest hops found are given, with each sort of end in turn. Rates are from harmonic transition-state theory with quantum modes and no thermal expansion, times Skodje and Truhlar's tunnelling factor for a parabolic barrier. A prefactor is one saddle's rate divided by exp(−barrier/kT), so it includes the zero-point energy, which the barrier leaves out. Every method's rate has r²SCAN's prefactor, in which any other mode within 15 cm⁻¹ of zero counts as 15. The modes are the whole cell's, at the lower cutoff. Structures and charges are r²SCAN's. A way that was still unjoined after a few rounds of NEBs was dropped, unless those put it under every joined hop, in which case more were run. In, Ga and Zn count as bonded to O, F or N within 2.65, 2.35 and 2.5 Å, and to Cl within 0.35 more. Two anions are bonded within 2.1 Å, or 2.3 with Cl. A metal's count of O leaves out an added O₂. Its bond to O is broken or made if it passes that length by 0.15 Å on both sides.", "film's_making": "The film is modelled by 8 cubic, periodic and stoichiometric cells of 180 atoms, with no surface and no hydrogen of their own. A learned potential cooled each from a melt, at 10 K/ps from 1,900 to 700 K, at no pressure. r²SCAN relaxed the cells to zero pressure, though a cube keeps a shear stress of about 1 GPa, and aged them: it put a vacancy (neutral, and +2) or a proton at each O, or a hydride beside each metal atom, relaxed, undid that and relaxed again, and kept any form that was over 0.04 eV lower with no O–O or metal–metal bond. A wider search can still find lower ones. A sputtered or ALD film isn't made so, and its structure may differ.", "known_errors": "At 14 sites of seven such defects in two compositions, r²SCAN's search was repeated with about twice the starts and paths. Two, of F and Cl in an O's place, found lower starts and hadn't ended. Of the others' 14 lowest barriers, eight stayed within 0.05 eV, and six fell, by 3 to 23%, so a lower hop is often missed. Converged again in cells four times as large, in r²SCAN at the lower cutoff, 13 barriers moved by 0.06 eV (root mean square; 4% of their mean), and one of them by about 20%. Another, which moves 26 atoms, didn't converge there. At the same structures, 94 r²SCAN barriers, none of them O₂'s, differed in VASP by 0.05 eV (root mean square; 4% of their mean), and the oxide ion's by 9%. Against the RPA at the same structures, 131 barriers of F, Cl, N₂ and the oxide ion differed by 8% in r²SCAN, 4% in HSE06, 5% in DD-PBE0 and 14% in HISS (root mean squares, over their mean of 1.3 eV). But 31 of a peroxide were on average 5% under the RPA's in r²SCAN, and 28% over it in HSE06, 33% in DD-PBE0 and 55% in HISS. These defects' prefactors weren't tested, and nor was the harmonic approximation.", "lab_check": "We know of no measured barrier or rate that is surely this defect's, so these values are unchecked.", "cell": {"atoms": "In54 Ga18 O108", "side_Å": 13.35, "film's_density_g/cm³": 6.51}, "site": "cell 3, site 144, an O that was chosen at random, apart from its cell's others", "charges": [{"charge": "−2", "start": {"it_is": "an oxide ion", "its_anions": [{"atom": "O", "its_metals_(and_how_many_O_each_has)": "Ga at 1.89 Å (5 O), In at 2.08 Å (6 O), In at 2.09 Å (5 O)", "Bader_charge_e": -1.3}]}, "other_charges'_lowest_forms,_with_electrons_at_the_conduction_edge": {"0": {"away_Å": 4.4, "over_this_start,_with_that_move_but_no_barrier_eV": {"r²SCAN": 0.98, "HSE06": 1.16, "DD-PBE0": 1.8, "HISS": 1.94, "HSE06, relaxed": 1.24}}, "−1": {"away_Å": 0.4, "over_this_start,_with_that_move_but_no_barrier_eV": {"r²SCAN": 0.86, "HSE06": 1.19, "DD-PBE0": 1.51, "HISS": 1.64, "HSE06, relaxed": 1.23}}}, "search": "22 relaxations at neighbouring places, 16 NEBs and 15 saddles, some of which may be the same", "hops": [{"hop": "the spare oxide ion moves on", "the_spare's_place_moves,_whichever_O_takes_it,_by_Å": 3.34, "saddles_on_the_way": 1, "film's_change": {"furthest_move": "O by 1.72 Å", "move_over_0.5_Å": "6 O and 2 In", "bonds_broken": "6 In–O", "bonds_made": "4 In–O"}, "saddle": {"its_unstable_mode_moves_most": "O", "moving_O's_metals": "Ga at 1.88 Å (5 O), In at 2.11 Å (6 O)", "atoms_within_3.5_Å_of_the_moving_O_xyz": "O 0.00 0.00 0.00; Ga -0.09 -0.02 -1.88; In -0.39 -2.02 0.47; O -1.33 -1.51 -1.69; O 1.69 0.87 -1.89; In -2.52 0.47 0.83; O -1.53 -0.84 2.06; In 2.69 0.99 -0.07; O -1.00 1.57 -2.22; O 1.47 2.63 0.34; O 0.72 -2.94 -1.26; O 2.84 0.25 1.91; In 0.44 3.04 -1.55; O -1.66 1.94 2.34; In -0.19 3.13 1.49", "imaginary_wavenumber_cm⁻¹": 132}, "end": {"it_is": "an oxide ion", "its_anions": [{"atom": "O", "its_metals_(and_how_many_O_each_has)": "Ga at 1.92 Å (5 O), In at 2.08 Å (5 O), In at 2.10 Å (5 O)", "Bader_charge_e": -1.29}]}, "end_over_the_start_eV": {"r²SCAN": 0.73, "HSE06": 0.76, "DD-PBE0": 0.77, "HISS": 0.88, "HSE06, relaxed": 0.73}, "barrier_eV": {"r²SCAN": 1.04, "HSE06": 1.11, "DD-PBE0": 1.12, "HISS": 1.25, "HSE06, relaxed": 1.09}, "barrier's_range_across_methods": {"eV": 0.21, "percent_of_their_mean": 19}, "zero-point_change_eV": -0.03, "rates": {"100 °C": {"prefactor_THz": 59.0, "log10_of_the_rate_per_second": {"r²SCAN": -0.2, "HSE06": -1.3, "DD-PBE0": -1.4, "HISS": -3.1, "HSE06, relaxed": -0.9}, "range_in_decades": 2.9}, "250 °C": {"prefactor_THz": 55.0, "log10_of_the_rate_per_second": {"r²SCAN": 3.8, "HSE06": 3.0, "DD-PBE0": 2.9, "HISS": 1.7, "HSE06, relaxed": 3.3}, "range_in_decades": 2.1}, "400 °C": {"prefactor_THz": 53.0, "log10_of_the_rate_per_second": {"r²SCAN": 6.0, "HSE06": 5.4, "DD-PBE0": 5.3, "HISS": 4.4, "HSE06, relaxed": 5.6}, "range_in_decades": 1.6}}}, {"hop": "the spare oxide ion moves on", "the_spare's_place_moves,_whichever_O_takes_it,_by_Å": 2.35, "saddles_on_the_way": 3, "film's_change": {"furthest_move": "O by 2.35 Å", "move_over_0.5_Å": "4 O and 1 In", "bonds_broken": "5 In–O and 1 Ga–O", "bonds_made": "4 In–O and 1 Ga–O"}, "saddle": {"its_unstable_mode_moves_most": "O", "moving_O's_metals": "Ga at 1.96 Å (5 O), Ga at 1.97 Å (5 O), In at 2.41 Å (5 O), In at 2.41 Å (6 O)", "atoms_within_3.5_Å_of_the_moving_O_xyz": "O 0.00 0.00 0.00; Ga -1.02 1.59 -0.52; Ga 1.07 -1.57 0.55; In -1.19 -1.24 -1.69; In -1.32 -0.37 1.98; O -0.72 -2.19 0.74; O -2.43 0.92 0.64; O 0.64 2.57 -0.47; O -1.36 0.84 -2.22; O 2.33 -0.80 1.73; O 2.17 -2.13 -0.88", "imaginary_wavenumber_cm⁻¹": 152}, "end": {"it_is": "an oxide ion", "its_anions": [{"atom": "O", "its_metals_(and_how_many_O_each_has)": "Ga at 1.88 Å (4 O), Ga at 1.98 Å (5 O), In at 2.10 Å (5 O)", "Bader_charge_e": -1.3}]}, "end_over_the_start_eV": {"r²SCAN": 0.67, "HSE06": 0.67, "DD-PBE0": 0.67, "HISS": 0.7, "HSE06, relaxed": 0.66}, "barrier_eV": {"r²SCAN": 1.09, "HSE06": 1.18, "DD-PBE0": 1.19, "HISS": 1.39, "HSE06, relaxed": 1.18}, "barrier's_range_across_methods": {"eV": 0.3, "percent_of_their_mean": 25}, "zero-point_change_eV": -0.06, "rates": {"100 °C": {"prefactor_THz": 110.0, "log10_of_the_rate_per_second": {"r²SCAN": -0.6, "HSE06": -1.9, "DD-PBE0": -2.1, "HISS": -4.7, "HSE06, relaxed": -1.9}, "range_in_decades": 4.1}, "250 °C": {"prefactor_THz": 91.0, "log10_of_the_rate_per_second": {"r²SCAN": 3.5, "HSE06": 2.5, "DD-PBE0": 2.5, "HISS": 0.6, "HSE06, relaxed": 2.6}, "range_in_decades": 2.9}, "400 °C": {"prefactor_THz": 83.0, "log10_of_the_rate_per_second": {"r²SCAN": 5.8, "HSE06": 5.0, "DD-PBE0": 5.0, "HISS": 3.5, "HSE06, relaxed": 5.1}, "range_in_decades": 2.3}}}], "barriers_of_the_other_hops_that_were_found,_in_r²SCAN_at_the_lower_cutoff_eV": [1.29, 1.98, 2.13], "notes": ["In r²SCAN, another charge's lowest form lies under the top of every hop that was found, so it may sooner change its charge. Doing so in place may take more."]}, {"charge": "0", "start": {"it_is": "a peroxide ion", "bonds": ["O–O at 1.463 Å"], "its_anions": [{"atom": "O", "its_metals_(and_how_many_O_each_has)": "Ga at 1.90 Å (4 O), In at 2.24 Å (6 O), In at 2.45 Å (6 O)", "Bader_charge_e": -0.77}, {"atom": "O", "its_metals_(and_how_many_O_each_has)": "In at 2.18 Å (5 O), In at 2.28 Å (6 O)", "Bader_charge_e": -0.65}]}, "other_charges'_lowest_forms,_with_electrons_at_the_conduction_edge": {"−1": {"away_Å": 4.8, "over_this_start,_with_that_move_but_no_barrier_eV": {"r²SCAN": -0.12, "HSE06": 0.03, "DD-PBE0": -0.29, "HISS": -0.29, "HSE06, relaxed": -0.02}}, "−2": {"away_Å": 4.4, "over_this_start,_with_that_move_but_no_barrier_eV": {"r²SCAN": -0.98, "HSE06": -1.16, "DD-PBE0": -1.8, "HISS": -1.94, "HSE06, relaxed": -1.24}}}, "search": "36 relaxations at neighbouring places, 13 NEBs and 14 saddles, some of which may be the same", "hops": [{"hop": "the O–O bond passes to another pair of O", "saddles_on_the_way": 2, "film's_change": {"furthest_move": "O by 2.24 Å", "move_over_0.5_Å": "3 O", "bonds_broken": "2 In–O and 1 Ga–O", "bonds_made": "2 In–O and 1 Ga–O"}, "saddle": {"its_unstable_mode_moves_most": "O", "bonds": ["O–O at 1.891 Å", "O–O at 1.897 Å"], "its_anions": [{"atom": "O", "its_metals_(and_how_many_O_each_has)": "In at 2.09 Å (6 O), In at 2.16 Å (6 O), In at 2.38 Å (6 O)", "Bader_charge_e": -1.0}, {"atom": "O", "its_metals_(and_how_many_O_each_has)": "In at 2.15 Å (6 O), In at 2.23 Å (6 O), In at 2.60 Å (6 O)", "Bader_charge_e": -0.69}, {"atom": "O", "its_metals_(and_how_many_O_each_has)": "Ga at 1.88 Å (4 O), In at 2.28 Å (6 O), In at 2.54 Å (6 O)", "Bader_charge_e": -1.07}], "moving_O's_metals": "In at 2.15 Å (6 O), In at 2.23 Å (6 O), In at 2.60 Å (6 O)", "atoms_within_3.5_Å_of_the_moving_O_xyz": "O 0.00 0.00 0.00; O -1.32 -0.44 -1.29; O 1.39 0.07 1.29; In -0.29 -2.13 0.04; In 1.86 0.23 -1.21; Ga -0.01 0.24 2.52; In -2.54 0.53 0.10; O 1.42 -1.88 -1.34; O -1.70 0.77 2.15; O 1.49 2.27 -1.25; In -0.89 0.11 -3.33", "imaginary_wavenumber_cm⁻¹": 265}, "end": {"it_is": "a peroxide ion", "bonds": ["O–O at 1.508 Å"], "its_anions": [{"atom": "O", "its_metals_(and_how_many_O_each_has)": "In at 2.12 Å (6 O), In at 2.17 Å (6 O)", "Bader_charge_e": -0.72}, {"atom": "O", "its_metals_(and_how_many_O_each_has)": "In at 2.16 Å (5 O), In at 2.30 Å (6 O), In at 2.38 Å (6 O)", "Bader_charge_e": -0.71}]}, "end_over_the_start_eV": {"r²SCAN": 0.63, "HSE06": 0.63, "DD-PBE0": 0.63, "HISS": 0.68, "HSE06, relaxed": 0.62}, "barrier_eV": {"r²SCAN": 1.14, "HSE06": 1.52, "DD-PBE0": 1.56, "HISS": 1.92, "HSE06, relaxed": 1.52}, "barrier's_range_across_methods": {"eV": 0.77, "percent_of_their_mean": 50}, "zero-point_change_eV": -0.05, "rates": {"100 °C": {"prefactor_THz": 29.0, "log10_of_the_rate_per_second": {"r²SCAN": -2.0, "HSE06": -7.1, "DD-PBE0": -7.6, "HISS": -12.4, "HSE06, relaxed": -7.1}, "range_in_decades": 10.4}, "250 °C": {"prefactor_THz": 23.0, "log10_of_the_rate_per_second": {"r²SCAN": 2.3, "HSE06": -1.3, "DD-PBE0": -1.6, "HISS": -5.1, "HSE06, relaxed": -1.3}, "range_in_decades": 7.4}, "400 °C": {"prefactor_THz": 21.0, "log10_of_the_rate_per_second": {"r²SCAN": 4.8, "HSE06": 1.9, "DD-PBE0": 1.7, "HISS": -1.0, "HSE06, relaxed": 1.9}, "range_in_decades": 5.8}}}], "barriers_of_the_other_hops_that_were_found,_in_r²SCAN_at_the_lower_cutoff_eV": [1.22, 1.37, 1.46, 1.54, 1.81, 1.94], "notes": ["In r²SCAN, HSE06, DD-PBE0, HISS and relaxed HSE06, another charge's lowest form lies under the top of every hop that was found, so it may sooner change its charge in a film that has free electrons. Doing so in place may take more."]}], "note_on_the_runs": "A run of rough relaxations has up to four, with the time of all and the steps of the longest.", "run_times": ["rough r²SCAN relaxations of a search, in our DFT code, 15 runs (181 atoms): 327 to 1,717 s each on 4 vCPUs (AMD EPYC, Intel Xeon).", "rough r²SCAN bands, with their saddles and descents, in our DFT code, 29 runs (181 atoms): 187 to 2,721 s each on 4 vCPUs (AMD EPYC, AMD EPYC 9755, Intel Xeon).", "r²SCAN saddle search and single point, in our DFT code, 3 runs (181 atoms): 320 to 636 s each on 8 vCPUs (AMD EPYC 9755).", "single points in HSE06, DD-PBE0, HISS, with the search for lower states, in our DFT code, 6 runs (181 atoms): 39 to 51 s each on one H100.", "HSE06 saddle search and single point, in our DFT code, 3 runs (181 atoms): 33 to 42 s each on one H100.", "r²SCAN relaxation and single point, in our DFT code, 3 runs (181 atoms): 283 to 340 s each on 8 vCPUs (AMD EPYC 9755).", "HSE06 relaxation and single point, in our DFT code, 3 runs (181 atoms): 23 to 26 s each on one H100.", "the whole cell's rough r²SCAN force constants, by finite differences, in our DFT code, 5 runs (181 atoms): 197 to 223 s each on one H100."]}